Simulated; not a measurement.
{"material": "P6₃mc CdS(10-10) on P4₂/mnm TiO₂(110)", "family": "junctions of semiconductors and insulators", "design": {"substrate": "TiO2", "film": "CdS", "fit": 1}, "method": "One abrupt interface between two stoichiometric slabs in vacuum, at 0 K, with the film strained to the substrate. Indices are on the axes of each space group's standard setting. Each crystal was relaxed beforehand in r²SCAN+rVV10 in VASP. The learned potential PET-MAD ranked its faces and endings, and with D3 chose the arrangement, and but for magnetic metals and some other magnets set the film's thinning and inner displacements and each slab's far face, which DFT holds as they are. r²SCAN+rVV10 in our DFT code (PAW, 480 eV, dipole correction) relaxed up to 6 Å on each side of the interface, and the same atoms of each slab alone, for up to three pairs of endings. The values are those of the pair with the highest work of separation less the cost of its two cuts, which is the potential's less what the bare slabs gain in DFT. Band edges are those of the unstrained bulk crystals in HSE06, plus any spin–orbit shift from r²SCAN in VASP, lined up by the atoms' potentials in each slab's middle, and followed to the interface along any field there.", "check_against_measurements": {"summary": "The valence offsets were compared with published measurements on 103 pairs, whatever face was measured, and the conduction offsets on 40, many of them derived from measured gaps. They were 0.91 and 0.93 eV off (root mean square). Half of the valence offsets were within 0.38 eV, but 19 missed by over 1 eV, and the worst by 3.9 eV. Sorted afterwards, those with a face that is said to be made neutral by a partly filled plane, or with a warning of a field, did no better than predicting no change, and those with a gap of over 6 eV were about 1.2 eV off. The work and the dipole are unchecked. About a fifth of the library was added after this comparison: most of its magnets, ordered alloys and semimetals, every crystal of over 24 atoms, and those with Pr, Nd or a noble gas.", "properties": {"valence offset": {"bar": "missed, with a mean error in a change of 0.92 eV, against a bar of 0.35 and 1.76 for predicting no change", "least_change_taken_as_resolved": "0.95 eV"}, "conduction offset": {"bar": "missed, with a mean error in a change of 0.70 eV, against a bar of 0.35 and 1.42 for predicting no change", "least_change_taken_as_resolved": "0.95 eV"}}}, "warnings": ["Nothing tests how far the two crystals would react in time, or whether this interface could be grown. Other faces, endings or oxygen contents can give very different values."], "substrate": {"formula": "TiO2", "space_group": "P4_2/mnm", "lattice_lengths_A": [4.587, 4.587, 2.957], "face": "(110)", "cells_in_the_ending": 1, "outer_planes_before_relaxing": "O, Ti₂O₂ at 1.3 Å, O at 2.5 Å", "on_the_relaxed_bare_face": "each element's outermost atom lies at a depth of 0.0 Å for O and 1.1 Å for Ti", "hse06_gap_eV": 3.37, "r2scan_rvv10_gap_without_spin_orbit_coupling_eV": 2.21, "spin_orbit_coupling_included": false, "bare_ionisation_energy_eV": 8.06, "bare_electron_affinity_eV": 4.69}, "film": {"formula": "CdS", "space_group": "P6_3mc", "lattice_lengths_A": [4.149, 4.149, 6.761], "face": "(10-10)", "cells_in_the_ending": 1, "outer_planes_before_relaxing": "CdS, CdS at 1.2 Å", "on_the_relaxed_bare_face": "each element's outermost atom lies at a depth of 0.0 Å for S and 0.9 Å for Cd", "note": "The lattice lengths are the unstrained crystal's, and the bare levels the strained film's.", "hse06_gap_eV": 2.19, "r2scan_rvv10_gap_without_spin_orbit_coupling_eV": 1.59, "spin_orbit_coupling_included": true, "bare_ionisation_energy_eV": 6.75, "bare_electron_affinity_eV": 4.55}, "fit": "3 cells of CdS(10-10) on 4 of TiO₂(110), with [0001] along [1-10], in 76.7 Å² and 216 atoms; the film is strained by −4.0% and −5.0% in the plane and +5.2% along its normal", "values": {"valence_offset_eV": 1.4, "conduction_offset_eV": 0.22, "work_of_separation_J_per_m2": 0.91, "shortest_distance_across_A": 2.23, "interface_dipole_eV": 0.08, "alignment": "staggered (type II), with the lower conduction edge in TiO₂ and the higher valence edge in CdS"}, "standard_errors": {}, "definitions": {"valence_offset_eV": "The film's valence edge less the substrate's.", "conduction_offset_eV": "The film's conduction edge less the substrate's.", "work_of_separation_J_per_m2": "The energy to part the interface into two relaxed slabs, with the film still strained.", "shortest_distance_across_A": "The shortest distance between an atom of the substrate and one of the film.", "interface_dipole_eV": "How far joining raises the film's levels against the substrate's, from where a common vacuum level puts them."}, "search": ["the learned potential PET-MAD, with D3's dispersion, relaxed 32 placings, and has a work of separation of 0.97 J/m² for this one", "TiO₂ ends, before relaxing and in one cell of its face, in O, Ti₂O₂ at 1.3 Å, O at 2.5 Å", "CdS ends, before relaxing and in one cell of its face, in CdS, CdS at 1.2 Å"], "other_endings": [], "bonding": "shortest distance across 2.23 Å (Cd–O, the film's atom first); contacts within 1.17 times their covalent radii and 0.7 Å of both atoms' shortest: Cd–O 3.9 per nm² at 2.23–2.31 Å, S–Ti 3.9 per nm² at 2.59–2.91 Å", "structure": {"cell_A": [[0.0, 6.488, 0.0], [-11.83, 0.0, 0.0], [0.0, 0.0, 56.0]], "symbols": "O Ti Ti O O O O Ti Ti O O O O Ti Ti O O O O Ti Ti O O O O Ti Ti O O O O Ti Ti O O O O Ti Ti O O O O Ti Ti O O O O Ti Ti O O O O Ti Ti O O O O Ti Ti O O O O Ti Ti O O O O Ti Ti O O O O Ti Ti O O O O Ti Ti O O O O Ti Ti O O O O Ti Ti O O O O Ti Ti O O O O Ti Ti O O O O Ti Ti O O O O Ti Ti O O O O Ti Ti O O O O Ti Ti O O O O Ti Ti O O O Cd S Cd S Cd S Cd S Cd S Cd S Cd S Cd S Cd S Cd S Cd S Cd S Cd S Cd S Cd S Cd S Cd S Cd S Cd S Cd S Cd S Cd S Cd S Cd S Cd S Cd S Cd S Cd S Cd S Cd S Cd S Cd S Cd S Cd S Cd S Cd S", "substrate_atoms": 144, "positions_from_the_learned_potential_A": [[-8.86, 6.48, 7.55], [-8.87, 3.24, 9.01], [-7.38, 0.0, 8.61], [-7.39, 2.03, 8.68], [-7.39, 4.46, 8.68], [-8.87, 0.0, 10.09], [-8.87, 3.24, 10.8], [-8.86, 6.49, 11.94], [-7.39, 3.24, 12.16], [-7.39, 5.19, 12.05], [-7.39, 1.3, 12.05], [-8.87, 3.24, 13.34], [-8.87, 0.0, 14.04], [-8.87, 3.24, 15.31], [-7.39, 0.0, 15.31], [-7.39, 1.97, 15.31], [-7.39, 4.51, 15.31], [-8.87, 0.0, 16.58], [-8.87, 3.24, 17.28], [-8.87, 0.0, 18.55], [-7.39, 3.24, 18.55], [-7.39, 5.22, 18.55], [-7.39, 1.27, 18.55], [-8.87, 3.24, 19.82], [-8.87, 0.0, 20.53], [-8.88, 3.3, 21.84], [-7.42, 0.08, 21.68], [-7.4, 1.97, 21.78], [-7.4, 4.53, 21.8], [-8.88, 0.01, 23.07], [-8.9, 3.23, 23.74], [-8.85, 6.48, 24.92], [-7.37, 3.26, 25.07], [-7.37, 5.23, 25.02], [-7.37, 1.24, 25.05], [-8.83, 3.23, 26.27], [-5.9, 6.48, 7.55], [-5.91, 3.24, 9.01], [-4.42, 0.0, 8.61], [-4.43, 2.03, 8.68], [-4.43, 4.46, 8.68], [-5.91, 0.0, 10.09], [-5.91, 3.24, 10.8], [-5.9, 6.49, 11.94], [-4.44, 3.24, 12.16], [-4.44, 5.19, 12.05], [-4.44, 1.3, 12.05], [-5.91, 3.24, 13.34], [-5.91, 0.0, 14.04], [-5.91, 3.24, 15.31], [-4.44, 0.0, 15.31], [-4.44, 1.97, 15.31], [-4.44, 4.51, 15.31], [-5.91, 0.0, 16.58], [-5.91, 3.24, 17.28], [-5.91, 0.0, 18.55], [-4.44, 3.24, 18.55], [-4.44, 5.22, 18.55], [-4.44, 1.27, 18.55], [-5.91, 3.24, 19.82], [-5.91, 0.0, 20.53], [-5.92, 3.31, 21.81], [-4.41, 0.08, 21.68], [-4.43, 1.97, 21.78], [-4.43, 4.54, 21.8], [-5.92, 0.01, 23.01], [-5.91, 3.23, 23.71], [-5.92, 0.01, 24.78], [-4.47, 3.27, 25.08], [-4.47, 5.23, 25.03], [-4.46, 1.24, 25.05], [-5.92, 3.21, 26.24], [-2.95, 6.48, 7.55], [-2.95, 3.24, 9.01], [-1.46, 0.0, 8.61], [-1.47, 2.03, 8.68], [-1.47, 4.46, 8.68], [-2.96, 0.0, 10.09], [-2.96, 3.24, 10.8], [-2.95, 6.49, 11.94], [-1.48, 3.24, 12.16], [-1.48, 5.19, 12.05], [-1.48, 1.3, 12.05], [-2.96, 3.24, 13.34], [-2.96, 0.0, 14.04], [-2.96, 3.24, 15.31], [-1.48, 0.0, 15.31], [-1.48, 1.97, 15.31], [-1.48, 4.51, 15.31], [-2.96, 0.0, 16.58], [-2.96, 3.24, 17.28], [-2.96, 0.0, 18.55], [-1.48, 3.24, 18.55], [-1.48, 5.22, 18.55], [-1.48, 1.27, 18.55], [-2.96, 3.24, 19.82], [-2.96, 0.0, 20.53], [-2.96, 3.31, 21.84], [-1.46, 0.09, 21.78], [-1.48, 1.96, 21.79], [-1.47, 4.53, 21.81], [-2.95, 0.01, 23.08], [-2.93, 3.22, 23.74], [-2.98, 0.01, 24.93], [-1.5, 3.25, 25.14], [-1.5, 5.23, 25.15], [-1.5, 1.22, 25.2], [-3.0, 3.23, 26.27], [-11.82, 6.48, 7.55], [-11.83, 3.24, 9.01], [-10.33, 0.0, 8.61], [-10.35, 2.03, 8.68], [-10.34, 4.46, 8.68], [-11.83, 0.0, 10.09], [-11.83, 3.24, 10.8], [-11.82, 6.49, 11.94], [-10.35, 3.24, 12.16], [-10.35, 5.19, 12.05], [-10.35, 1.3, 12.05], [0.0, 3.24, 13.34], [0.0, 0.0, 14.04], [0.0, 3.24, 15.31], [-10.35, 0.0, 15.31], [-10.35, 1.97, 15.31], [-10.35, 4.51, 15.31], [0.0, 0.0, 16.58], [0.0, 3.24, 17.28], [0.0, 0.0, 18.55], [-10.35, 3.24, 18.55], [-10.35, 5.22, 18.55], [-10.35, 1.27, 18.55], [0.0, 3.24, 19.82], [0.0, 0.0, 20.53], [-0.0, 3.32, 21.86], [-10.39, 0.08, 21.78], [-10.35, 1.96, 21.79], [-10.35, 4.53, 21.81], [-11.83, 0.01, 23.11], [-0.0, 3.22, 23.77], [-11.83, 6.46, 25.06], [-10.33, 3.23, 25.15], [-10.32, 5.23, 25.14], [-10.33, 1.22, 25.19], [-11.83, 3.24, 26.28], [-11.8, 5.27, 47.58], [-11.8, 3.04, 48.45], [-9.83, 2.49, 47.02], [-9.83, 6.46, 46.72], [-1.94, 5.68, 44.32], [-1.94, 3.18, 44.52], [-11.8, 2.51, 43.09], [-11.8, 0.01, 43.04], [-11.8, 5.76, 40.62], [-11.8, 3.25, 40.68], [-9.83, 2.51, 39.31], [-9.83, 0.01, 39.25], [-1.94, 5.76, 36.84], [-1.94, 3.25, 36.9], [-11.8, 2.51, 35.53], [-11.8, 0.01, 35.47], [-11.8, 5.76, 33.06], [-11.8, 3.25, 33.12], [-9.83, 2.45, 31.81], [-9.84, 6.44, 31.66], [-1.93, 5.75, 29.19], [-1.93, 3.26, 29.48], [-11.8, 2.31, 28.3], [-11.81, 6.39, 27.74], [-3.91, 5.27, 47.58], [-3.91, 3.04, 48.45], [-1.94, 2.49, 47.02], [-1.94, 6.46, 46.72], [-5.89, 5.68, 44.32], [-5.89, 3.18, 44.52], [-3.92, 2.51, 43.09], [-3.92, 0.01, 43.04], [-3.92, 5.76, 40.62], [-3.92, 3.25, 40.68], [-1.94, 2.51, 39.31], [-1.94, 0.01, 39.25], [-5.89, 5.76, 36.84], [-5.89, 3.25, 36.9], [-3.92, 2.51, 35.53], [-3.92, 0.01, 35.47], [-3.92, 5.76, 33.06], [-3.92, 3.25, 33.12], [-1.94, 2.45, 31.82], [-1.94, 6.44, 31.66], [-5.89, 5.79, 29.07], [-5.89, 3.28, 29.41], [-3.9, 2.39, 28.2], [-3.82, 6.44, 27.76], [-7.86, 5.27, 47.58], [-7.86, 3.04, 48.45], [-5.89, 2.49, 47.02], [-5.89, 6.46, 46.72], [-9.83, 5.68, 44.32], [-9.83, 3.18, 44.52], [-7.86, 2.51, 43.09], [-7.86, 0.01, 43.04], [-7.86, 5.76, 40.62], [-7.86, 3.25, 40.68], [-5.89, 2.51, 39.31], [-5.89, 0.01, 39.25], [-9.83, 5.76, 36.84], [-9.83, 3.25, 36.9], [-7.86, 2.51, 35.53], [-7.86, 0.01, 35.47], [-7.86, 5.76, 33.06], [-7.86, 3.25, 33.12], [-5.89, 2.46, 31.76], [-5.89, 6.44, 31.61], [-9.85, 5.75, 29.19], [-9.85, 3.26, 29.48], [-7.88, 2.4, 28.19], [-7.95, 6.45, 27.77]], "relaxed_positions_A": [[-8.86, 6.48, 7.55], [-8.87, 3.24, 9.01], [-7.38, 0.0, 8.61], [-7.39, 2.03, 8.68], [-7.39, 4.46, 8.68], [-8.87, 0.0, 10.09], [-8.87, 3.24, 10.8], [-8.86, 6.49, 11.94], [-7.39, 3.24, 12.16], [-7.39, 5.19, 12.05], [-7.39, 1.3, 12.05], [-8.87, 3.24, 13.34], [-8.87, 0.0, 14.04], [-8.87, 3.24, 15.31], [-7.39, 0.0, 15.31], [-7.39, 1.97, 15.31], [-7.39, 4.51, 15.31], [-8.87, 0.0, 16.58], [-8.87, 3.24, 17.28], [-8.87, 0.0, 18.55], [-7.39, 3.24, 18.55], [-7.39, 5.22, 18.55], [-7.39, 1.27, 18.55], [-8.87, 3.24, 19.82], [-8.87, 0.0, 20.53], [-8.88, 3.26, 21.85], [-7.43, 0.04, 21.7], [-7.4, 1.96, 21.78], [-7.4, 4.53, 21.79], [-8.88, 0.01, 23.09], [-8.9, 3.23, 23.74], [-8.84, 6.49, 24.95], [-7.37, 3.27, 25.08], [-7.36, 5.23, 25.01], [-7.37, 1.25, 25.03], [-8.82, 3.23, 26.27], [-5.9, 6.48, 7.55], [-5.91, 3.24, 9.01], [-4.42, 0.0, 8.61], [-4.43, 2.03, 8.68], [-4.43, 4.46, 8.68], [-5.91, 0.0, 10.09], [-5.91, 3.24, 10.8], [-5.9, 6.49, 11.94], [-4.44, 3.24, 12.16], [-4.44, 5.19, 12.05], [-4.44, 1.3, 12.05], [-5.91, 3.24, 13.34], [-5.91, 0.0, 14.04], [-5.91, 3.24, 15.31], [-4.44, 0.0, 15.31], [-4.44, 1.97, 15.31], [-4.44, 4.51, 15.31], [-5.91, 0.0, 16.58], [-5.91, 3.24, 17.28], [-5.91, 0.0, 18.55], [-4.44, 3.24, 18.55], [-4.44, 5.22, 18.55], [-4.44, 1.27, 18.55], [-5.91, 3.24, 19.82], [-5.91, 0.0, 20.53], [-5.92, 3.29, 21.82], [-4.4, 0.04, 21.7], [-4.43, 1.96, 21.78], [-4.43, 4.53, 21.79], [-5.91, 0.01, 23.01], [-5.91, 3.24, 23.71], [-5.92, 0.01, 24.79], [-4.46, 3.27, 25.08], [-4.47, 5.23, 25.02], [-4.46, 1.24, 25.04], [-5.92, 3.22, 26.23], [-2.95, 6.48, 7.55], [-2.95, 3.24, 9.01], [-1.46, 0.0, 8.61], [-1.47, 2.03, 8.68], [-1.47, 4.46, 8.68], [-2.96, 0.0, 10.09], [-2.96, 3.24, 10.8], [-2.95, 6.49, 11.94], [-1.48, 3.24, 12.16], [-1.48, 5.19, 12.05], [-1.48, 1.3, 12.05], [-2.96, 3.24, 13.34], [-2.96, 0.0, 14.04], [-2.96, 3.24, 15.31], [-1.48, 0.0, 15.31], [-1.48, 1.97, 15.31], [-1.48, 4.51, 15.31], [-2.96, 0.0, 16.58], [-2.96, 3.24, 17.28], [-2.96, 0.0, 18.55], [-1.48, 3.24, 18.55], [-1.48, 5.22, 18.55], [-1.48, 1.27, 18.55], [-2.96, 3.24, 19.82], [-2.96, 0.0, 20.53], [-2.96, 3.26, 21.85], [-1.45, 0.01, 21.81], [-1.48, 1.96, 21.79], [-1.48, 4.53, 21.8], [-2.95, 0.01, 23.09], [-2.93, 3.23, 23.74], [-2.99, 0.0, 24.96], [-1.5, 3.23, 25.15], [-1.5, 5.23, 25.16], [-1.5, 1.22, 25.2], [-3.0, 3.23, 26.27], [-11.82, 6.48, 7.55], [-11.83, 3.24, 9.01], [-10.33, 0.0, 8.61], [-10.35, 2.03, 8.68], [-10.34, 4.46, 8.68], [-11.83, 0.0, 10.09], [-11.83, 3.24, 10.8], [-11.82, 6.49, 11.94], [-10.35, 3.24, 12.16], [-10.35, 5.19, 12.05], [-10.35, 1.3, 12.05], [0.0, 3.24, 13.34], [0.0, 0.0, 14.04], [0.0, 3.24, 15.31], [-10.35, 0.0, 15.31], [-10.35, 1.97, 15.31], [-10.35, 4.51, 15.31], [0.0, 0.0, 16.58], [0.0, 3.24, 17.28], [0.0, 0.0, 18.55], [-10.35, 3.24, 18.55], [-10.35, 5.22, 18.55], [-10.35, 1.27, 18.55], [0.0, 3.24, 19.82], [0.0, 0.0, 20.53], [-0.0, 3.24, 21.87], [-10.39, 0.01, 21.8], [-10.35, 1.96, 21.79], [-10.36, 4.53, 21.8], [-11.83, -0.0, 23.12], [0.0, 3.23, 23.77], [-11.83, 6.44, 25.13], [-10.33, 3.23, 25.15], [-10.32, 5.23, 25.16], [-10.33, 1.22, 25.19], [-11.83, 3.24, 26.29], [-11.8, 5.3, 47.59], [-11.8, 3.07, 48.46], [-9.83, 2.53, 47.03], [-9.83, 6.49, 46.74], [-1.95, 5.71, 44.34], [-1.95, 3.21, 44.53], [-11.8, 2.54, 43.1], [-11.8, 0.04, 43.05], [-11.8, 5.79, 40.64], [-11.8, 3.28, 40.69], [-9.83, 2.54, 39.32], [-9.83, 0.04, 39.27], [-1.95, 5.79, 36.86], [-1.95, 3.28, 36.91], [-11.8, 2.54, 35.54], [-11.8, 0.04, 35.48], [-11.8, 5.79, 33.07], [-11.8, 3.28, 33.13], [-9.83, 2.48, 31.85], [-9.84, 6.47, 31.66], [-1.94, 5.77, 29.22], [-1.94, 3.28, 29.5], [-11.81, 2.33, 28.32], [-11.81, 6.41, 27.72], [-3.92, 5.3, 47.59], [-3.92, 3.07, 48.46], [-1.94, 2.53, 47.03], [-1.94, 6.49, 46.74], [-5.89, 5.71, 44.34], [-5.89, 3.21, 44.53], [-3.92, 2.54, 43.1], [-3.92, 0.04, 43.05], [-3.92, 5.79, 40.64], [-3.92, 3.28, 40.69], [-1.95, 2.54, 39.32], [-1.95, 0.04, 39.27], [-5.89, 5.79, 36.86], [-5.89, 3.28, 36.91], [-3.92, 2.54, 35.54], [-3.92, 0.04, 35.48], [-3.92, 5.79, 33.07], [-3.92, 3.28, 33.13], [-1.95, 2.47, 31.85], [-1.94, 6.47, 31.66], [-5.89, 5.81, 29.07], [-5.89, 3.3, 29.41], [-3.89, 2.4, 28.23], [-3.81, 6.46, 27.72], [-7.86, 5.3, 47.59], [-7.86, 3.07, 48.46], [-5.89, 2.53, 47.03], [-5.89, 6.49, 46.74], [-9.83, 5.71, 44.34], [-9.83, 3.21, 44.53], [-7.86, 2.54, 43.1], [-7.86, 0.04, 43.05], [-7.86, 5.79, 40.64], [-7.86, 3.28, 40.69], [-5.89, 2.54, 39.32], [-5.89, 0.04, 39.27], [-9.83, 5.79, 36.86], [-9.83, 3.28, 36.91], [-7.86, 2.54, 35.54], [-7.86, 0.04, 35.48], [-7.86, 5.79, 33.07], [-7.86, 3.28, 33.13], [-5.89, 2.48, 31.79], [-5.89, 6.47, 31.59], [-9.84, 5.78, 29.21], [-9.85, 3.28, 29.49], [-7.89, 2.4, 28.22], [-7.97, 6.46, 27.73]], "largest_force_eV_per_A": 0.074}, "run_times": ["structure search with the learned potential PET-MAD and D3 (216 atoms): 385 s on 16 vCPUs (AMD EPYC).", "r²SCAN+rVV10 potentials and edges of a bulk crystal in our DFT code, 2 runs (4 to 6 atoms): 4 to 5 s each on 16 vCPUs (AMD EPYC, Intel Xeon).", "HSE06 band edges of a bulk crystal in our DFT code, 2 runs (4 to 6 atoms): 6 to 23 s each on 16 vCPUs (AMD EPYC, Intel Xeon).", "r²SCAN+rVV10 relaxation of a slab in our DFT code, 3 runs (72 to 216 atoms): 66 to 1,102 s each on 16 vCPUs (AMD EPYC).", "r²SCAN+rVV10 single point of a slab in our DFT code, 3 runs (72 to 216 atoms): 40 to 369 s each on 16 vCPUs (AMD EPYC)."]}